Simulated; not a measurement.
{"property": "nucleation of a metal on a surface: a small cluster, flat against heaped", "metal": "Mn", "atoms": 5, "substrate": "bare TiC(100)", "series": ["Mn clusters on bare TiC(100), by the number of atoms", "Clusters of 5 atoms on bare TiC(100), by the metal", "Clusters of 5 Mn atoms, by the substrate"], "slab": "The slab was cut from the bulk crystal, with 4 atomic layers. The lowest 2 are held at the bulk's places. Its cell has 104 atoms. ", "method": "Plane-wave PAW DFT, with a dipole correction, a 3×3 k-mesh and 0.15 eV of Gaussian smearing, from which the energies are extrapolated to none. r²SCAN+rVV10 (cutoff 510 eV) chose the structures. RPBE (420 eV) and PBEsol (420 eV) relaxed those again wherever they give a value, with no wider search. All are on r²SCAN+rVV10's lattice. In the DFT code each final energy had a search for lower electronic states with collinear spins, which doesn't try every magnetic order. There is no spin–orbit, zero-point or thermal term, and no vibrations were calculated. The free atom is in each method's lowest state, which needn't be the real atom's.", "search": "The learned potentials PET-MAD-S v1.6.0 and PET-OMat-S v1.0.0 (with D3) and a third one relaxed 490 random, grown and altered starts, and any that split or came within 4.3 Å of its periodic image was dropped. r²SCAN+rVV10 at 450 eV on a 2×2 k-mesh shifted off Γ began to relax 22 of their low structures, and went on with 8, of which 2 had the full settings. A potential also chose some of the relaxations' steps, but every structure here ends on DFT's own forces (at most 0.06 eV/Å, or 0.08 in the other relaxed methods).", "definitions": "A cluster is heaped if an atom sits on top of others, or stands over 1.2 Å above one and clearly further from the slab, so an upright one counts. Any other is called flat, and can be tilted, puckered or even three-dimensional. Either may be a saddle. One under which a bond of the slab has parted counts apart, as reacted. Reactions, alloying and defects weren't searched for. But for their difference, the energies are of the lower of flat and heaped, and a positive binding is a gain.", "known_errors": "This method missed our own marks against measurements. In r²SCAN+rVV10, dimers' binding on metals had a median error of 47% (0.09 eV; always guessing the measured median gives 34%), too strong in 6 of 14, with the right sign in 10 of 11 changes over 0.1 eV. Lone atoms' binding, nearly all on metals, had a median error of 26% (0.53 eV; always guessing the measured median gives 15%), too strong in 21 of 26, with the right sign in 48 of 62 changes over 0.1 eV. Whether the flat cluster of six is the lower gave the observed wetting in 50 of 59 pairs, and wrongly said 'wets' in 9 and 'does not wet' in 0, while guessing that metals alone are wetted gets 50. No nitride, silica or passivated face was among these. A search of twice the effort from another seed, on 25 random pairs of this sort, ended over 0.1 eV lower for 8 of 129 structures and as much higher for 1 (by at most 1.2 eV, or 11% of that one's binding against free atoms). It found 6 forms that the first hadn't, and missed 3. With a denser mesh (and a metal one layer thicker) or a wider sheet, the binding per atom of 12 clusters of four against free atoms moved by at most 0.09 eV (2%). Heaped less flat moved by at most 0.11 eV (10% of its mean size), but for one case whose new search missed the lowest heap, by 2.0 eV.", "energies_eV": {"heaped less flat, for the whole cluster (positive if flat is lower)": {"r²SCAN+rVV10": 0.24, "RPBE": -0.13, "PBEsol": -0.28}, "binding per atom, against lone adatoms": {"r²SCAN+rVV10": 0.91, "RPBE": 0.93, "PBEsol": 1.05}, "binding of the last atom, against a lone adatom": {"r²SCAN+rVV10": 1.34, "RPBE": 1.2, "PBEsol": 1.0}, "binding per atom, against free atoms": {"r²SCAN+rVV10": 2.88, "RPBE": 2.46, "PBEsol": 3.51}, "binding against two clusters, of 3 and 2 atoms": {"r²SCAN+rVV10": 1.53, "RPBE": 1.75, "PBEsol": 2.13}}, "agreement_on_the_sign": {"heaped less flat, for the whole cluster (positive if flat is lower)": "the methods disagree", "binding per atom, against lone adatoms": "all 3 methods agree"}, "structures_in_r²SCAN+rVV10": {"surface_cell_ang": [[11.02, 0.0], [0.0, 11.02]], "flat": {"shape": "planar", "raised_atoms": 0, "distances_between_neighbours_ang": [2.44, 2.44, 2.44, 2.44], "each_atom's_nearest_in_the_slab_ang": ["C 2.07", "C 1.86", "C 2.07", "C 2.07", "C 2.07"], "heights_over_the_clean_slab's_highest_atom_but_H_ang": [2.09, 1.78, 2.09, 2.09, 2.09], "largest_move_of_a_slab_atom_but_H_ang": 0.12, "bader_charge_e": 1.49, "atoms'_Hirshfeld_moments_muB": [4.5, -2.7, 4.5, 4.5, 4.5], "moment_of_the_cell_muB": 15.8, "work_function_eV": 3.78, "binding_within_the_cluster_lifted_off_and_frozen_eV": 4.38, "binding_of_that_frozen_cluster_to_the_slab_eV": 10.04, "distance_to_its_periodic_image_ang": 7.5, "atoms_from_its_middle_ang": ["Mn 1.34 2.01 0.06", "Mn 0.00 0.00 -0.24", "Mn 2.01 -1.34 0.06", "Mn -2.01 1.34 0.06", "Mn -1.34 -2.01 0.06"], "nearest_slab_atoms_ang": ["C 0.00 0.00 -2.11", "C 2.56 -1.71 -1.90", "C 1.71 2.56 -1.90", "C -2.56 1.71 -1.90", "C -1.71 -2.56 -1.90", "Ti 2.18 0.44 -2.14", "Ti -2.18 -0.44 -2.14", "Ti -0.44 2.18 -2.14", "Ti 0.44 -2.18 -2.14"]}, "heaped": {"shape": "three-dimensional", "raised_atoms": 1, "distances_between_neighbours_ang": [2.59, 2.59, 2.59, 2.59, 2.62, 2.62, 2.76, 2.76], "each_atom's_nearest_in_the_slab_ang": ["C 1.95", "C 1.97", "Ti 4.13", "C 1.97", "C 1.95"], "heights_over_the_clean_slab's_highest_atom_but_H_ang": [1.97, 1.99, 3.95, 1.99, 1.97], "largest_move_of_a_slab_atom_but_H_ang": 0.08, "bader_charge_e": 1.17, "atoms'_Hirshfeld_moments_muB": [4.1, -4.0, 4.8, -4.0, 4.1], "moment_of_the_cell_muB": 4.8, "work_function_eV": 3.88, "binding_within_the_cluster_lifted_off_and_frozen_eV": 5.58, "binding_of_that_frozen_cluster_to_the_slab_eV": 8.6, "distance_to_its_periodic_image_ang": 7.3, "atoms_from_its_middle_ang": ["Mn -0.38 1.88 -0.40", "Mn -1.70 -0.34 -0.38", "Mn 0.00 0.00 1.58", "Mn 1.70 0.34 -0.38", "Mn 0.38 -1.88 -0.40"], "nearest_slab_atoms_ang": ["C 0.43 -2.15 -2.33", "C -0.43 2.15 -2.33", "C -2.15 -0.43 -2.30", "C 2.15 0.43 -2.30", "Ti 0.00 0.00 -2.55", "Ti -2.60 1.73 -2.47", "Ti 2.60 -1.73 -2.47", "Ti -1.74 -2.60 -2.47", "Ti 1.74 2.60 -2.47", "Ti 0.86 -4.27 -2.49", "Ti -0.86 4.27 -2.49", "Ti 4.27 0.86 -2.48", "Ti -4.27 -0.86 -2.48"]}}, "lone_adatom": {"binding_against_the_free_atom_eV": {"r²SCAN+rVV10": 1.98, "RPBE": 1.53, "PBEsol": 2.46}, "in_r²SCAN+rVV10": {"each_atom's_nearest_in_the_slab_ang": ["C 2.04"], "heights_over_the_clean_slab's_highest_atom_but_H_ang": [2.14], "largest_move_of_a_slab_atom_but_H_ang": 0.09, "bader_charge_e": 0.52, "atoms'_Hirshfeld_moments_muB": [5.4], "moment_of_the_cell_muB": 5.8, "work_function_eV": 4.31}}, "free_atom's_unpaired_electrons": {"r²SCAN+rVV10": 5.0, "RPBE": 5.0, "PBEsol": 5.0}, "clean_slab_in_r²SCAN+rVV10": {"work_function_eV": 4.5}, "other_runs": "Those of the lone adatom, the clean slab and the other references are in this pair's record of two atoms, and each smaller cluster's in its own.", "run_times": ["relaxations with a learned potential, and not DFT, 5 runs (109 atoms): 1 to 19 s each on one shared H100.", "search for a cluster's structures on the learned potential PET-MAD-S v1.6.0 (109 atoms): 945 s on 8 vCPUs (AMD EPYC).", "search for a cluster's structures on the learned potential PET-OMat-S v1.0.0 (109 atoms): 363 s on 8 vCPUs (Intel Xeon).", "r²SCAN+rVV10 points of a first look at a cluster, in the DFT code, 6 runs (109 atoms): 16 to 20 s each on one H100.", "r²SCAN+rVV10 points of a first look at a cluster (first steps chosen on PET-MAD-S v1.6.0, corrected to them), in the DFT code, 9 runs (109 atoms): 28 to 32 s each on one H100.", "r²SCAN+rVV10 points of a first look at a cluster (first steps chosen on PET-OMat-S v1.0.0, corrected to them), in the DFT code, 7 runs (109 atoms): 24 to 27 s each on one H100.", "r²SCAN+rVV10 points that relax a cluster (first steps chosen on PET-OMat-S v1.0.0, corrected to them), in the DFT code, 3 runs (109 atoms): 30 to 34 s each on one H100.", "r²SCAN+rVV10 points that relax a cluster, in the DFT code, 2 runs (109 atoms): 16 to 18 s each on one H100.", "r²SCAN+rVV10 points that relax a cluster (first steps chosen on PET-MAD-S v1.6.0, corrected to them), in the DFT code, 2 runs (109 atoms): 49 to 60 s each on one H100.", "r²SCAN+rVV10 points that relax a cluster, with the search for lower states, in the DFT code, 2 runs (109 atoms): 72 to 74 s each on one H100.", "RPBE points that relax a cluster, with the search for lower states, in the DFT code, 2 runs (109 atoms): 40 to 48 s each on one H100.", "PBEsol points that relax a cluster, with the search for lower states, in the DFT code, 2 runs (109 atoms): 56 to 59 s each on one H100.", "r²SCAN+rVV10 single points of a cluster lifted off its slab, with the search for lower states, in the DFT code, 2 runs (5 atoms): 14 s each on one H100."]}